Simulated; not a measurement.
{"formula": "FrZnF3", "space_group": "Pm-3m", "property": "electric field gradients and quadrupole couplings", "method": {"name": "r²SCAN", "program": "dft", "known_error": "In our tests on 74 crystals, 83 quadrupole couplings of various elements lay typically 10% from the measured ones, and within 25% four times in five, though small ones can be far off."}, "notes": ["The gradients are for atoms at rest. Vzz is the tensor's principal value of largest size.", "The values leave out spin–orbit coupling.", "The remaining notes are on the crystal's structure and ground state.", "Nearly all the compounds of Fr from which the hull is built are copies of like elements' compounds, so a missing competing phase is likelier than usual.", "The gap of a halide in r²SCAN is typically 25 to 35% too narrow, by our tests.", "With spin–orbit coupling a gap in r²SCAN is usually too narrow, so it needn't be nearer the real one than the gap without."], "values": {"sites": {"Fr": {"Vzz_1e21_V_per_m2": 0.0}, "Zn": {"Vzz_1e21_V_per_m2": 0.0}, "F": {"Vzz_1e21_V_per_m2": 11.9, "asymmetry": 0.0, "Vzz_axis": "along ⟨100⟩ (towards a neighbouring Zn)"}}}, "structure": {"cell": {"a": 4.276}, "sites": [["Fr", "1a", 0, 0, 0], ["Zn", "1b", 0.5, 0.5, 0.5], ["F", "3c", 0, 0.5, 0.5]], "relaxed_in": "r²SCAN", "starting_structure": "a guess, made by putting other elements into another crystal's structure, with its cell estimated from like compounds, by learned potentials and a fit to DFT's volumes"}, "ground_state": {"method": "r²SCAN", "program": "dft", "energy_above_hull_meV_per_atom": 80, "magnetic_order": "none"}, "notes_on_the_results": {"notes": ["Among the atoms of F, Vzz lies along 3 different directions.", "By Löwdin's projections, F's p orbital along the axis of Vzz holds 1.85 electrons, and the two across it 1.97 each on average. These counts move charge from anions to cations, so they compare only between sites with like neighbours, and to about 0.03 electron. In our tests an imbalance of under 0.2 electron followed the gradient poorly."]}, "run_times": {"this_property": ["r²SCAN single point with electric field gradients (5 atoms, 500 k-points): 7 s on 4 vCPUs (Intel Xeon).", "r²SCAN single point (5 atoms, 500 k-points): 5 s on 4 vCPUs (Intel Xeon).", "Together these used 48 vCPU-seconds."]}}